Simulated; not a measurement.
{"series": "Adsorption of Cl2 on wurtzite ZnO(10-10)", "what_changes": "how the surface is ended", "about": "These values are gathered from the members' own records, and the series may have further members that aren't given here. A pair of members is compared in the methods that have both. The methods disagree on it if two put it in opposite orders, each by more than any stated margin, and it's otherwise too close to tell if one is within that margin. Signs are counted likewise. A percentage is null where the mean size is within the margin. Agreement between methods doesn't show that they're right.", "quantities": [{"quantity": "adsorption energy, in eV", "methods_and_checks": ["Plane-wave PAW DFT, with one adsorbate in a periodic slab's cell. A learned potential proposed the poses, r²SCAN+rVV10 relaxed the best, and the other functionals took its lowest structure, which they relaxed again on metals and left as it was elsewhere, so another form may be lower in them. Each value is for the lowest structure found in which the adsorbate stays whole, counted from the clean slab and the free adsorbate, and is negative for binding. A member that reacted in every start, or in effect in its lowest structure, is missing. Reactions weren't searched for and no barrier was calculated, so a member with no remark on a lower product may be only metastable too. Members can also differ in their cell, as each one's coverage shows, and unlike surfaces in their slab's thickness and in how fully they're ended."], "members": [{"member": "bare wurtzite ZnO(10-10)", "note": "0.7 per nm²; Cl bonded to the surface's Zn at 2.51 Å; the search also met a lower product of a reaction, at -1.52 eV in r²SCAN+rVV10; that product may have a partly filled band, so its energy may depend more than usual on the coverage; its class is unchecked against measurements", "r²SCAN+rVV10": -0.86, "rev-vdW-DF2": -0.78, "RPBE-D3": -0.7, "HSE06-D3": -0.71, "ωB97M-V": -0.53}, {"member": "fluorinated wurtzite ZnO(10-10), with 11.9 F per nm²", "note": "0.7 per nm²; Cl partly bonded to the surface's Zn at 2.83 Å; counted from a metastable form of the clean slab; its class is unchecked against measurements", "r²SCAN+rVV10": -0.45, "rev-vdW-DF2": -0.27, "RPBE-D3": -0.15, "HSE06-D3": -0.31, "ωB97M-V": -0.35}, {"member": "hydroxylated wurtzite ZnO(10-10), with 3.0 terminal OH, 3.0 bridging OH and 3.0 H₂O per nm²", "note": "0.7 per nm²; Cl partly bonded to the surface's O at 2.26 Å, hydrogen-bonded; its class is unchecked against measurements", "r²SCAN+rVV10": -0.51, "rev-vdW-DF2": -0.43, "RPBE-D3": -0.29, "HSE06-D3": -0.34, "ωB97M-V": -0.13}], "agreement": {"margin": 0.05, "all methods": {"on_each_member's_sign": {"agree": 3, "disagree": 0}, "on_each_pair's_order": {"agree": 2, "disagree": 1}}, "rev-vdW-DF2 against r²SCAN+rVV10": {"on_each_member's_sign": {"agree": 3, "disagree": 0}, "on_each_pair's_order": {"agree": 3, "disagree": 0}, "mean_difference": 0.113, "mean_absolute_difference_as_percent_of_the_mean_size": 18.7, "mean_absolute_difference_in_changes_between_members_as_percent_of_their_mean_size": 24.4}, "RPBE-D3 against r²SCAN+rVV10": {"on_each_member's_sign": {"agree": 3, "disagree": 0}, "on_each_pair's_order": {"agree": 3, "disagree": 0}, "mean_difference": 0.227, "mean_absolute_difference_as_percent_of_the_mean_size": 37.4, "mean_absolute_difference_in_changes_between_members_as_percent_of_their_mean_size": 34.1}, "HSE06-D3 against r²SCAN+rVV10": {"on_each_member's_sign": {"agree": 3, "disagree": 0}, "on_each_pair's_order": {"agree": 2, "disagree": 0, "too_close_to_tell": 1}, "mean_difference": 0.153, "mean_absolute_difference_as_percent_of_the_mean_size": 25.3, "mean_absolute_difference_in_changes_between_members_as_percent_of_their_mean_size": 7.3}, "ωB97M-V against r²SCAN+rVV10": {"on_each_member's_sign": {"agree": 3, "disagree": 0}, "on_each_pair's_order": {"agree": 2, "disagree": 1}, "mean_difference": 0.27, "mean_absolute_difference_as_percent_of_the_mean_size": 44.5, "mean_absolute_difference_in_changes_between_members_as_percent_of_their_mean_size": 68.3}}}]}